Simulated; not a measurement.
{"material": "P3₁21 GeO₂(10-10) on Pnma YScO₃(110)", "family": "junctions of semiconductors and insulators", "design": {"substrate": "YScO3", "film": "GeO2 P3_121", "fit": 1}, "method": "One abrupt interface between two stoichiometric slabs in vacuum, at 0 K, with the film strained to the substrate. Indices are on the axes of each space group's standard setting. Each crystal was relaxed beforehand in r²SCAN+rVV10 in VASP. The learned potential PET-MAD ranked its faces and endings, and with D3 chose the arrangement, and but for magnetic metals and some other magnets set the film's thinning and inner displacements and each slab's far face, which DFT holds as they are. r²SCAN+rVV10 in our DFT code (PAW, 480 eV, dipole correction) relaxed up to 6 Å on each side of the interface, and the same atoms of each slab alone, for up to three pairs of endings. The values are those of the pair whose joined cell has the lowest energy in that DFT, once their unlike far faces are allowed for. The joined cells have the same atoms, and what one far face costs more than another is taken from single points of the same method, on slabs as wide as one repeat of the ending, which have those far faces, as the potential relaxed them, under the same top. Band edges are those of the unstrained bulk crystals in HSE06, plus any spin–orbit shift, lined up by the atoms' potentials in each slab's middle, and followed to the interface along any field there. The spin–orbit shifts of YScO₃ and GeO₂ are from r²SCAN in VASP.", "check_against_measurements": {"summary": "The valence offsets were compared with published measurements on 103 pairs, whatever face was measured, and the conduction offsets on 40, many of them derived from measured gaps. They were 0.91 and 0.93 eV off (root mean square). Half of the valence offsets were within 0.38 eV, but 19 missed by over 1 eV, and the worst by 3.9 eV. Sorted afterwards, those with a face that is said to be made neutral by a partly filled plane, or with a warning of a field, did no better than predicting no change, and those with a gap of over 6 eV were about 1.2 eV off. The work and the dipole are unchecked. About a fifth of the library was added after this comparison: most of its magnets, ordered alloys and semimetals, every crystal of over 24 atoms, and those with Pr, Nd or a noble gas.", "properties": {"valence offset": {"bar": "missed, with a mean error in a change of 0.92 eV, against a bar of 0.35 and 1.76 for predicting no change", "least_change_taken_as_resolved": "0.95 eV"}, "conduction offset": {"bar": "missed, with a mean error in a change of 0.70 eV, against a bar of 0.35 and 1.42 for predicting no change", "least_change_taken_as_resolved": "0.95 eV"}}}, "warnings": ["Nothing tests how far the two crystals would react in time, or whether this interface could be grown. Other faces, endings or oxygen contents can give very different values."], "caution": "Some of these results are doubtful; see the notes after them.", "substrate": {"formula": "YScO3", "space_group": "Pnma", "lattice_lengths_A": [5.715, 7.888, 5.417], "face": "(110)", "cells_in_the_ending": 1, "outer_planes_before_relaxing": "O₂, YO at 0.7 Å, Sc₂ at 1.4 Å, YO at 2.1 Å (the cut goes through a plane of YO₃, and leaves it partly filled, with O₂)", "on_the_relaxed_bare_face": "each element's outermost atom lies at a depth of 0.0 Å for O, 0.5 Å for Y and 1.2 Å for Sc", "hse06_gap_eV": 6.29, "r2scan_rvv10_gap_without_spin_orbit_coupling_eV": 5.03, "spin_orbit_coupling_included": true, "bare_ionisation_energy_eV": 7.58, "bare_electron_affinity_eV": 1.28}, "film": {"formula": "GeO2", "space_group": "P3_121", "lattice_lengths_A": [4.927, 4.927, 5.651], "face": "(10-10)", "cells_in_the_ending": 1, "outer_planes_before_relaxing": "O, Ge at 0.4 Å, O at 0.7 Å, O at 1.7 Å", "on_the_relaxed_bare_face": "each element's outermost atom lies at a depth of 0.0 Å for O and 1.4 Å for Ge", "note": "The lattice lengths are the unstrained crystal's, and the bare levels the strained film's.", "hse06_gap_eV": 5.43, "r2scan_rvv10_gap_without_spin_orbit_coupling_eV": 4.14, "spin_orbit_coupling_included": true, "bare_ionisation_energy_eV": null, "bare_electron_affinity_eV": null}, "fit": "2 cells of GeO₂(10-10) on 1 of YScO₃(110), with [0001] along [001], in 52.8 Å² and 170 atoms; the film is strained by −1.2% and −4.1% in the plane and +2.8% along its normal", "values": {"valence_offset_eV": -0.85, "conduction_offset_eV": -1.71, "work_of_separation_J_per_m2": null, "shortest_distance_across_A": 1.8, "interface_dipole_eV": null, "alignment": "staggered (type II), with the lower conduction edge in GeO₂ and the higher valence edge in YScO₃"}, "standard_errors": {}, "definitions": {"valence_offset_eV": "The film's valence edge less the substrate's.", "conduction_offset_eV": "The film's conduction edge less the substrate's.", "work_of_separation_J_per_m2": "The energy to part the interface into two relaxed slabs, with the film still strained.", "shortest_distance_across_A": "The shortest distance between an atom of the substrate and one of the film.", "interface_dipole_eV": "How far joining raises the film's levels against the substrate's, from where a common vacuum level puts them."}, "search": ["YScO₃ ends, before relaxing and in one cell of its face, in O₂, YO at 0.7 Å, Sc₂ at 1.4 Å, YO at 2.1 Å (the cut goes through a plane of YO₃, and leaves it partly filled, with O₂)", "GeO₂ ends, before relaxing and in one cell of its face, in O, Ge at 0.4 Å, O at 0.7 Å, O at 1.7 Å", "GeO₂ is chiral, and the search may have laid it in either hand"], "other_endings": null, "bonding": "shortest distance across 1.80 Å (Ge–O, the film's atom first); contacts within 1.17 times their covalent radii and 0.7 Å of both atoms' shortest: Ge–O 5.7 per nm² at 1.80–1.83 Å, O–Sc 3.8 per nm² at 1.99–2.10 Å, O–Y 5.7 per nm² at 2.21–2.54 Å", "structure": {"cell_A": [[5.417, 0.0, 0.0], [0.0, 9.741, 0.0], [0.0, 0.0, 53.76]], "symbols": "O O Y O Sc Sc O Y O O O O Y O Sc Sc O Y O O O O Y O Sc Sc O Y O O O O Y O Sc Sc O Y O O O O Y O Sc Sc O Y O O O O Y O Sc Sc O Y O O O O Y O Sc Sc O Y O O O O Y O Sc Sc O Y O O O O Ge Ge O O O Ge O O O Ge Ge O O O Ge O O O Ge Ge O O O Ge O O O Ge Ge O O O Ge O O O Ge Ge O O O Ge O O O Ge Ge O O O Ge O O O Ge Ge O O O Ge O O O Ge Ge O O O Ge O O O Ge Ge O O O Ge O O O Ge Ge O O O Ge O", "substrate_atoms": 80, "positions_from_the_learned_potential_A": [[0.7, 5.64, 6.85], [3.44, 7.28, 7.38], [2.66, 5.24, 7.41], [3.9, 3.23, 7.56], [2.57, 2.07, 8.38], [5.25, 6.8, 8.1], [1.34, 0.5, 8.6], [2.68, 8.5, 9.08], [1.79, 3.79, 9.07], [4.27, 5.47, 9.33], [1.55, 6.61, 9.43], [4.78, 8.32, 9.59], [5.09, 3.46, 9.49], [3.81, 1.44, 9.8], [0.12, 0.33, 10.36], [2.6, 5.18, 10.53], [1.7, 8.98, 11.09], [0.08, 7.03, 11.33], [0.75, 2.13, 11.25], [3.72, 3.71, 11.54], [1.01, 5.01, 11.77], [3.38, 6.6, 11.87], [2.85, 1.66, 11.91], [4.4, 9.49, 12.16], [2.71, 8.38, 12.77], [0.0, 3.51, 12.77], [1.03, 7.31, 13.35], [2.61, 5.32, 13.63], [2.01, 0.43, 13.66], [4.39, 2.05, 13.88], [1.68, 3.3, 13.97], [4.71, 4.92, 14.19], [5.31, 0.02, 14.22], [3.73, 7.78, 14.5], [0.0, 6.71, 15.08], [2.71, 1.84, 15.08], [1.68, 5.63, 15.66], [0.1, 3.65, 15.94], [0.7, 8.49, 15.97], [3.73, 0.37, 16.19], [1.03, 1.62, 16.28], [3.41, 3.24, 16.5], [2.81, 8.09, 16.53], [4.39, 6.11, 16.81], [2.71, 5.03, 17.39], [0.0, 0.16, 17.39], [1.03, 3.95, 17.97], [2.61, 1.97, 18.26], [2.01, 6.82, 18.29], [4.39, 8.44, 18.5], [1.68, 9.68, 18.6], [4.71, 1.56, 18.81], [5.31, 6.41, 18.85], [3.73, 4.43, 19.13], [0.0, 3.35, 19.71], [2.71, 8.22, 19.71], [1.67, 2.27, 20.31], [0.13, 0.33, 20.65], [0.7, 5.16, 20.56], [3.72, 6.74, 20.78], [1.03, 8.03, 20.9], [3.41, 9.65, 21.12], [2.79, 4.71, 21.12], [4.38, 2.87, 21.46], [2.75, 1.71, 22.11], [5.4, 6.56, 21.95], [1.16, 0.54, 22.74], [2.56, 8.38, 22.86], [1.94, 3.49, 22.87], [4.4, 5.15, 23.2], [1.64, 6.35, 23.15], [4.74, 7.99, 23.29], [5.23, 3.13, 23.6], [4.03, 1.21, 23.66], [5.28, 9.62, 24.39], [2.65, 4.96, 24.24], [1.62, 8.54, 24.96], [5.38, 6.62, 25.11], [0.96, 4.38, 25.36], [3.26, 6.34, 25.65], [2.46, 2.27, 45.93], [5.03, 2.47, 46.91], [4.82, 3.66, 45.62], [0.9, 1.61, 46.05], [0.68, 4.79, 46.03], [3.43, 4.4, 44.96], [0.46, 2.6, 44.5], [2.33, 3.16, 44.21], [3.44, 1.96, 43.61], [1.79, 4.12, 42.81], [4.52, 4.61, 42.29], [4.08, 1.41, 42.1], [0.52, 3.84, 41.62], [0.07, 2.18, 41.4], [2.77, 1.63, 41.01], [0.95, 4.46, 40.05], [2.3, 0.63, 39.67], [3.65, 4.46, 39.29], [1.86, 1.64, 38.33], [4.54, 2.17, 37.94], [4.1, 3.84, 37.73], [0.52, 1.41, 37.23], [0.07, 4.62, 37.01], [2.77, 4.07, 36.62], [0.95, 2.02, 35.66], [2.3, 3.06, 35.28], [3.65, 2.03, 34.9], [1.86, 4.08, 33.94], [4.54, 4.61, 33.56], [4.1, 1.4, 33.34], [0.52, 3.84, 32.84], [0.07, 2.18, 32.63], [2.77, 1.63, 32.24], [0.97, 4.44, 31.28], [2.26, 0.68, 30.88], [3.68, 4.44, 30.46], [1.74, 1.76, 29.59], [4.47, 2.28, 28.7], [4.02, 3.95, 28.83], [0.57, 1.48, 28.34], [5.37, 4.8, 28.11], [2.52, 4.17, 27.94], [1.19, 1.93, 26.73], [2.08, 3.43, 26.42], [3.48, 3.41, 25.37], [2.46, 7.14, 45.93], [5.03, 7.34, 46.91], [4.82, 8.53, 45.62], [0.9, 6.48, 46.05], [0.68, 9.66, 46.03], [3.43, 9.27, 44.96], [0.46, 7.47, 44.5], [2.33, 8.03, 44.21], [3.44, 6.83, 43.61], [1.79, 8.99, 42.81], [4.52, 9.48, 42.29], [4.08, 6.28, 42.1], [0.52, 8.72, 41.62], [0.07, 7.05, 41.4], [2.77, 6.5, 41.01], [0.95, 9.33, 40.05], [2.3, 5.5, 39.67], [3.65, 9.33, 39.29], [1.86, 6.51, 38.33], [4.54, 7.04, 37.94], [4.1, 8.71, 37.73], [0.52, 6.28, 37.23], [0.07, 9.49, 37.01], [2.77, 8.94, 36.62], [0.95, 6.89, 35.66], [2.3, 7.93, 35.28], [3.65, 6.9, 34.9], [1.86, 8.95, 33.94], [4.54, 9.48, 33.56], [4.1, 6.28, 33.34], [0.52, 8.72, 32.84], [0.07, 7.05, 32.63], [2.77, 6.5, 32.24], [0.96, 9.33, 31.27], [2.33, 5.46, 30.92], [3.65, 9.49, 30.41], [1.88, 6.53, 29.63], [4.57, 7.16, 29.12], [4.09, 8.82, 28.87], [0.59, 6.39, 28.5], [0.1, 9.57, 28.2], [2.69, 8.83, 27.83], [1.12, 6.97, 26.95], [2.69, 7.95, 26.29], [4.31, 8.62, 25.79]], "relaxed_positions_A": [[0.7, 5.64, 6.85], [3.44, 7.28, 7.38], [2.66, 5.24, 7.41], [3.9, 3.23, 7.56], [2.57, 2.07, 8.38], [5.25, 6.8, 8.1], [1.34, 0.5, 8.6], [2.68, 8.5, 9.08], [1.79, 3.79, 9.07], [4.27, 5.47, 9.33], [1.55, 6.61, 9.43], [4.78, 8.32, 9.59], [5.09, 3.46, 9.49], [3.81, 1.44, 9.8], [0.12, 0.33, 10.36], [2.6, 5.18, 10.53], [1.7, 8.98, 11.09], [0.08, 7.03, 11.33], [0.75, 2.13, 11.25], [3.72, 3.71, 11.54], [1.01, 5.01, 11.77], [3.38, 6.6, 11.87], [2.85, 1.66, 11.91], [4.4, 9.49, 12.16], [2.71, 8.38, 12.77], [0.0, 3.51, 12.77], [1.03, 7.31, 13.35], [2.61, 5.32, 13.63], [2.01, 0.43, 13.66], [4.39, 2.05, 13.88], [1.68, 3.3, 13.97], [4.71, 4.92, 14.19], [5.31, 0.02, 14.22], [3.73, 7.78, 14.5], [0.0, 6.71, 15.08], [2.71, 1.84, 15.08], [1.68, 5.63, 15.66], [0.1, 3.65, 15.94], [0.7, 8.49, 15.97], [3.73, 0.37, 16.19], [1.03, 1.62, 16.28], [3.41, 3.24, 16.5], [2.81, 8.09, 16.53], [4.39, 6.11, 16.81], [2.71, 5.03, 17.39], [0.0, 0.16, 17.39], [1.03, 3.95, 17.97], [2.61, 1.97, 18.26], [2.01, 6.82, 18.29], [4.39, 8.44, 18.5], [1.68, 9.68, 18.6], [4.71, 1.56, 18.81], [5.31, 6.41, 18.85], [3.73, 4.43, 19.13], [0.0, 3.35, 19.71], [2.71, 8.22, 19.71], [1.68, 2.27, 20.32], [0.13, 0.33, 20.64], [0.69, 5.16, 20.57], [3.71, 6.74, 20.8], [1.03, 8.03, 20.91], [3.41, 9.65, 21.12], [2.78, 4.7, 21.11], [4.38, 2.86, 21.47], [2.75, 1.7, 22.12], [5.4, 6.55, 21.96], [1.16, 0.53, 22.74], [2.55, 8.37, 22.84], [1.95, 3.48, 22.88], [4.41, 5.14, 23.21], [1.63, 6.34, 23.17], [4.73, 7.99, 23.3], [5.24, 3.11, 23.59], [4.04, 1.21, 23.67], [5.29, 9.61, 24.39], [2.66, 4.95, 24.24], [1.63, 8.53, 24.95], [5.38, 6.61, 25.1], [0.96, 4.37, 25.37], [3.27, 6.33, 25.66], [2.45, 2.27, 45.93], [5.03, 2.47, 46.9], [4.81, 3.66, 45.61], [0.89, 1.61, 46.04], [0.67, 4.79, 46.03], [3.42, 4.4, 44.95], [0.45, 2.6, 44.49], [2.32, 3.16, 44.21], [3.43, 1.96, 43.6], [1.78, 4.12, 42.81], [4.51, 4.61, 42.28], [4.07, 1.41, 42.1], [0.51, 3.85, 41.61], [0.06, 2.18, 41.39], [2.76, 1.63, 41.0], [0.94, 4.46, 40.04], [2.3, 0.63, 39.66], [3.65, 4.46, 39.28], [1.85, 1.64, 38.32], [4.53, 2.17, 37.94], [4.09, 3.84, 37.72], [0.51, 1.41, 37.22], [0.06, 4.62, 37.01], [2.76, 4.07, 36.62], [0.94, 2.02, 35.66], [2.3, 3.06, 35.28], [3.65, 2.03, 34.9], [1.85, 4.08, 33.93], [4.53, 4.61, 33.55], [4.09, 1.41, 33.34], [0.51, 3.85, 32.84], [0.06, 2.18, 32.62], [2.76, 1.63, 32.23], [0.97, 4.44, 31.27], [2.25, 0.67, 30.87], [3.68, 4.44, 30.47], [1.74, 1.77, 29.6], [4.47, 2.27, 28.73], [4.02, 3.95, 28.83], [0.56, 1.48, 28.35], [5.37, 4.78, 28.13], [2.52, 4.18, 27.96], [1.2, 1.93, 26.75], [2.08, 3.43, 26.44], [3.48, 3.4, 25.39], [2.45, 7.14, 45.93], [5.03, 7.34, 46.9], [4.81, 8.54, 45.61], [0.89, 6.48, 46.04], [0.67, 9.66, 46.03], [3.42, 9.27, 44.95], [0.45, 7.47, 44.49], [2.32, 8.03, 44.21], [3.43, 6.83, 43.6], [1.78, 8.99, 42.81], [4.51, 9.48, 42.28], [4.07, 6.28, 42.1], [0.51, 8.72, 41.61], [0.06, 7.05, 41.39], [2.76, 6.5, 41.0], [0.94, 9.33, 40.04], [2.3, 5.5, 39.66], [3.65, 9.33, 39.28], [1.85, 6.51, 38.32], [4.53, 7.05, 37.94], [4.09, 8.71, 37.72], [0.51, 6.28, 37.22], [0.06, 9.49, 37.01], [2.76, 8.94, 36.62], [0.94, 6.89, 35.66], [2.3, 7.93, 35.28], [3.65, 6.9, 34.9], [1.85, 8.95, 33.93], [4.53, 9.48, 33.55], [4.09, 6.28, 33.34], [0.51, 8.72, 32.84], [0.06, 7.05, 32.62], [2.76, 6.5, 32.23], [0.95, 9.33, 31.27], [2.33, 5.46, 30.91], [3.64, 9.47, 30.42], [1.87, 6.55, 29.64], [4.56, 7.15, 29.11], [4.08, 8.81, 28.87], [0.58, 6.39, 28.49], [0.11, 9.56, 28.25], [2.69, 8.85, 27.83], [1.13, 6.96, 26.95], [2.7, 7.95, 26.28], [4.33, 8.61, 25.81]], "largest_force_eV_per_A": 0.01}, "notes_on_the_results": {"warnings": ["YScO₃'s bare levels, and so the dipole, are those of its partly filled plane, and may be far from a real surface's. So may the line-up, where the crystals hardly bond.", "The joined cell has rearranged, moving an atom of O in GeO₂ by 1.9 Å, and another search could end elsewhere.", "Alone, the slab of GeO₂ has rearranged, moving an atom of O by 1.7 Å, much as in the joined cell. Its bare levels are that slab's, and the work is measured against it.", "The comparison with measurements ranked the pairs of endings by their works of separation less the learned potential's costs of cutting their faces, and wasn't repeated with this ranking."], "why_null": "Values of other_endings, bare_ionisation_energy_eV, bare_electron_affinity_eV, work_of_separation_J_per_m2 and interface_dipole_eV that aren't known to be sound are left out."}, "run_times": ["structure search with the learned potential PET-MAD and D3 (170 atoms): 777 s on 16 vCPUs (AMD EPYC).", "r²SCAN+rVV10 potentials and edges of a bulk crystal in our DFT code, 2 runs (9 to 20 atoms): 4 to 13 s each on 16 vCPUs (AMD EPYC).", "HSE06 band edges of a bulk crystal in our DFT code (20 atoms): 14 s on 60 vCPUs (AMD EPYC).", "HSE06 band edges of a bulk crystal in our DFT code (9 atoms): 9 s on 16 vCPUs (AMD EPYC).", "r²SCAN+rVV10 relaxation of a slab in our DFT code, 7 runs (80 to 170 atoms): 44 to 578 s each on 16 vCPUs (AMD EPYC).", "r²SCAN+rVV10 single point of a slab in our DFT code, 7 runs (80 to 170 atoms): 23 to 276 s each on 16 vCPUs (AMD EPYC, Intel Xeon).", "r²SCAN+rVV10 single points of two or three slabs that differ in their far faces, for the ranking, in our DFT code, 2 runs (45 to 80 atoms): 44 to 218 s each on 16 vCPUs (Intel Xeon).", "HSE06 band edges of YScO₃, at listed points and over the zone, in our DFT code (20 atoms): 14 s on 16 vCPUs (AMD EPYC).", "HSE06 band edges of GeO₂, at listed points and over the zone, in our DFT code (9 atoms): 12 s on 16 vCPUs (Intel Xeon)."]}